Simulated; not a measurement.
{"formula": "Fr2BaNb2O7", "space_group": "C2/m", "property": "band gap", "method": {"name": "HSE06, without phonons or spin–orbit coupling, but for the values that name the coupling", "program": "dft", "known_error": "In our tests on 25 oxides of early transition metals to which it gave 2 to 4 eV, HSE06 missed the measured gap, mostly an edge of absorption, by 0.4 eV on average, and was usually too wide."}, "notes": ["The change that spin–orbit coupling makes to the gap is from HSE06 made self-consistent with it.", "Coordinates of k are in the reciprocal axes of the conventional cell.", "The remaining notes are on the crystal's structure and ground state.", "Nearly all the compounds of Fr from which the hull is built are copies of like elements' compounds, so a missing competing phase is likelier than usual."], "structure": {"cell": {"a": 5.809, "b": 5.794, "c": 12.775, "beta": 102.87}, "sites": [["Fr", "4i", 0.1902, 0, 0.376], ["Ba", "2a", 0, 0, 0], ["Nb", "4i", 0.3945, 0, 0.8293], ["O", "2b", 0, 0.5, 0], ["O", "4i", 0.3473, 0, 0.6823], ["O", "8j", 0.1776, 0.2478, 0.8408]], "relaxed_in": "r²SCAN", "starting_structure": "a guess, made by putting other elements into another crystal's structure, with its cell estimated from like compounds, by learned potentials and a fit to DFT's volumes"}, "values": {"band_gap_eV": 3.49, "gap_type": "indirect", "valence_top_at": "zone-boundary point k = (1, 0, −0.5)", "conduction_bottom_at": "zone-boundary point k = (0, 0, 0.5)", "least_direct_gap_eV": 3.99, "least_direct_gap_at": "Γ", "band_gap_with_spin_orbit_eV": 3.46, "least_direct_gap_with_spin_orbit_eV": 3.9}, "ground_state": {"method": "r²SCAN", "program": "dft", "energy_above_hull_meV_per_atom": 3, "band_gap_eV": 2.53, "band_gap_with_spin_orbit_eV": 2.51, "magnetic_order": "none"}, "run_times": {"this_property": ["HSE06 single point with band energies, 2 runs (12 atoms): 11 s (18 k-points, bands at 1 k-point) and 20 s (48 k-points, bands at 3 k-points) on 16 vCPUs (Intel Xeon).", "HSE06+SOC single point with band energies (12 atoms, 18 k-points, bands at 1 k-point): 3.4 min on 32 vCPUs (Intel Xeon).", "Together these used 1.9 vCPU-hours."]}}